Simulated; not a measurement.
{"formula": "BaPdCl6", "space_group": "C2/c", "property": "orbital make-up of the electronic states", "method": {"name": "r²SCAN+rVV10, with Löwdin's projections of the states", "program": "our DFT code", "known_error": "In our tests on 61 crystals, our DFT code and VASP agreed within 0.05 eV on a centre and 1 point on a share nine times in ten, but another choice of orbitals often changes a share by 10 to 60% of itself, and typically moves a centre by 0.1 eV, or by 0.3 for an early metal's d and 0.7 for a metal's p."}, "notes": ["Our DFT code projects the states on free atoms' orbitals, made orthogonal by Löwdin's method, and our own script averages over energy, so counts and shares are approximate.", "A shell's centre is the mean energy of the middle 80% of its filled states, over all its element's atoms, and its marks are the means around their 10% and 90% points. Its count includes its share of the bonds, so a formally empty shell has one too.", "Energies are from the valence-band top, and states are counted down to −12 eV, or −17 for Ba 5p and Cl 3p. A shell may have gaps between its marks, so its centre is a mean and needn't be a level. Weight in a distant band can pull a mark far out, and the centre too.", "The shares of the highest filled and the lowest empty state are means over any states that are degenerate with them. Those within 0.3 eV can differ, since a flatter band nearby can outweigh that state.", "The rest of the states lies in shells that aren't named, such as most elements' outer s, or in no orbital, as between the atoms. Most metals' empty p shells aren't projected on, so their neighbours' counts and shares take in part of that weight.", "The empty d shell of Ba is projected on for the shares, and not for the counts.", "The d shell of Ba is wide enough to take in part of the neighbours' states, so its weight in the filled states can be too high.", "These states are calculated without spin–orbit coupling, which would split Ba 5p.", "The remaining notes are on the crystal's structure and ground state.", "In our tests on compounds of Rh, Ir, Pd, Pt or Au with oxygen or a halogen, the gap in r²SCAN+rVV10 was typically 30 to 50% narrower than HSE06's, which may itself be too wide."], "caution": "The crystal's structure or ground state is in some doubt; see the notes after the results.", "values": {"filled_shells": {"Ba 5p": {"electrons_per_atom": 6.0, "centre_eV": -10.69, "lower_mark_eV": -10.8, "upper_mark_eV": -10.6}, "Pd 4d": {"electrons_per_atom": 8.2, "centre_eV": -3.47, "lower_mark_eV": -4.6, "upper_mark_eV": -0.7}, "Cl 3p": {"electrons_per_atom": 5.4, "centre_eV": -1.59, "lower_mark_eV": -4.0, "upper_mark_eV": -0.3}}, "shares_within_0.3_eV_of_the_valence_band_top_percent": {"Cl 3p": 90, "Pd 4d": 8, "Ba 5d": 1, "the rest": 1}, "shares_within_0.3_eV_of_the_conduction_band_bottom_percent": {"Cl 3p": 60, "Pd 4d": 35, "Ba 5d": 1, "the rest": 5}, "shares_of_the_highest_filled_state_percent": {"Cl 3p": 91, "Pd 4d": 7, "Ba 5d": 1, "the rest": 1}, "shares_of_the_lowest_empty_state_percent": {"Cl 3p": 57, "Pd 4d": 36, "Ba 5d": 1, "the rest": 5}}, "structure": {"cell": {"a": 9.54, "b": 8.677, "c": 10.268, "beta": 90.91}, "sites": [["Ba", "4e", 0, 0.5274, 0.25], ["Pd", "4c", 0.25, 0.25, 0], ["Cl", "8f", 0.0162, 0.1958, 0.9501], ["Cl", "8f", 0.1987, 0.4878, 0.5028], ["Cl", "8f", 0.2043, 0.2288, 0.222]], "relaxed_in": "r²SCAN+rVV10", "starting_structure": "a guess, made by putting other elements into another crystal's structure, and relaxing or resizing it with learned potentials"}, "ground_state": {"method": "r²SCAN+rVV10", "program": "our DFT code", "energy_above_hull_meV_per_atom": 0, "magnetic_order": "none"}, "notes_on_the_results": {"notes": ["The highest energy at which Ba 5p holds most of the states is −10.56 eV, and the next band begins 5.65 eV above that.", "The remaining notes are on the crystal's structure and ground state.", "Learned potentials relaxed some other structures of this formula and put them higher, and DFT didn't calculate them, so one may still be lower."]}, "run_times": {"this_property": ["Our DFT code, r²SCAN+rVV10 single point with density of states, 2 runs (16 atoms, 48 k-points, 486-point k-mesh for the density of states): 52 to 66 s each on 16 vCPUs (Intel Xeon).", "Of these, the runs added for the analysis of the shells (methods run: r²SCAN+rVV10) used 18 vCPU-minutes.", "Of these, the runs added for the analysis of the band edges (methods run: r²SCAN+rVV10) used 14 vCPU-minutes.", "A calculation may also rest on runs that weren't added for it."]}}